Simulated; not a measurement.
{"series": "A free film of θ (C2/m) Al2O3 with (100) faces, 6 layers of cations thick, in a 2×1 cell, at its crystal's own lattice, with n × (HF taken up) on each face of the cell", "what_changes": "the number n", "about": "These values are gathered from the members' own records, and the series may have further members that aren't given here. A pair of members is compared in the methods that have both. The methods disagree on it if two put it in opposite orders, each by more than any stated margin, and it's otherwise too close to tell if one is within that margin. Signs are counted likewise. A percentage is null where the mean size is within the margin. Agreement between methods doesn't show that they're right.", "quantities": [{"quantity": "the mean surface energy of its two faces, against free HF at 0 K, in J/m²", "methods_and_checks": ["Single points, in VASP unless another code is named, on r²SCAN+rVV10 structures that the learned potential PET-MAD searched, at 0 K with static nuclei. One-shot HSE06 is HSE06's energy and levels on r²SCAN+rVV10's orbitals, without self-consistency. It hasn't been checked against measurements. A search with twice the effort, from another seed, found a lower form, by over 0.02 J/m², in 3 of 34 films with an ending or moved ions that keep their phase. The largest gain was 0.09 J/m², or 8% of their mean surface energy. The records give the forms so found, but a film with no such start may have missed as much."], "members": [{"member": "n = 2", "note": "The bare film that its change counts from lies on another cut of the crystal, so that change includes rearranging the film from one cut to the other.", "r²SCAN+rVV10": -0.449, "r²SCAN": -0.548, "PBEsol": -0.553, "LDA": -0.721, "one-shot HSE06": -0.484}, {"member": "n = 3", "note": "The bare film that its change counts from lies on another cut of the crystal, so that change includes rearranging the film from one cut to the other. Some of its molecules are on no cation, and its levels depend on how those are turned, so they aren't compared.", "r²SCAN+rVV10": -0.729, "r²SCAN": -0.793, "PBEsol": -0.805, "LDA": -1.093, "one-shot HSE06": -0.682}], "agreement": {"margin": 0.02, "all methods": {"on_each_member's_sign": {"agree": 2, "disagree": 0}, "on_each_pair's_order": {"agree": 1, "disagree": 0}}, "r²SCAN against r²SCAN+rVV10": {"on_each_member's_sign": {"agree": 2, "disagree": 0}, "on_each_pair's_order": {"agree": 1, "disagree": 0}, "mean_difference": -0.0815, "mean_absolute_difference_as_percent_of_the_mean_size": 13.8, "mean_absolute_difference_in_changes_between_members_as_percent_of_their_mean_size": 12.5}, "PBEsol against r²SCAN+rVV10": {"on_each_member's_sign": {"agree": 2, "disagree": 0}, "on_each_pair's_order": {"agree": 1, "disagree": 0}, "mean_difference": -0.09, "mean_absolute_difference_as_percent_of_the_mean_size": 15.3, "mean_absolute_difference_in_changes_between_members_as_percent_of_their_mean_size": 10.0}, "LDA against r²SCAN+rVV10": {"on_each_member's_sign": {"agree": 2, "disagree": 0}, "on_each_pair's_order": {"agree": 1, "disagree": 0}, "mean_difference": -0.318, "mean_absolute_difference_as_percent_of_the_mean_size": 54.0, "mean_absolute_difference_in_changes_between_members_as_percent_of_their_mean_size": 32.9}, "one-shot HSE06 against r²SCAN+rVV10": {"on_each_member's_sign": {"agree": 2, "disagree": 0}, "on_each_pair's_order": {"agree": 1, "disagree": 0}, "mean_difference": 0.006, "mean_absolute_difference_as_percent_of_the_mean_size": 7.0, "mean_absolute_difference_in_changes_between_members_as_percent_of_their_mean_size": 29.3}}}, {"quantity": "the film's energy over the compound's usual crystal, against free HF at 0 K, in meV per cation", "methods_and_checks": ["Single points, in VASP unless another code is named, on r²SCAN+rVV10 structures that the learned potential PET-MAD searched, at 0 K with static nuclei. One-shot HSE06 is HSE06's energy and levels on r²SCAN+rVV10's orbitals, without self-consistency. It hasn't been checked against measurements. A search with twice the effort, from another seed, found a lower form, by over 0.02 J/m², in 3 of 34 films with an ending or moved ions that keep their phase. The largest gain was 0.09 J/m², or 8% of their mean surface energy. The records give the forms so found, but a film with no such start may have missed as much."], "members": [{"member": "n = 2", "note": "The bare film that its change counts from lies on another cut of the crystal, so that change includes rearranging the film from one cut to the other.", "r²SCAN+rVV10": 0.9, "r²SCAN": -38.3, "PBEsol": 0.9, "LDA": 5.7, "one-shot HSE06": -36.8}, {"member": "n = 3", "note": "The bare film that its change counts from lies on another cut of the crystal, so that change includes rearranging the film from one cut to the other. Some of its molecules are on no cation, and its levels depend on how those are turned, so they aren't compared.", "r²SCAN+rVV10": -46.5, "r²SCAN": -79.8, "PBEsol": -41.8, "LDA": -57.3, "one-shot HSE06": -70.4}], "agreement": {"margin": 3.0, "all methods": {"on_each_member's_sign": {"agree": 1, "disagree": 1}, "on_each_pair's_order": {"agree": 1, "disagree": 0}}, "r²SCAN against r²SCAN+rVV10": {"on_each_member's_sign": {"agree": 1, "disagree": 0, "too_close_to_tell": 1}, "on_each_pair's_order": {"agree": 1, "disagree": 0}, "mean_difference": -36.2, "mean_absolute_difference_as_percent_of_the_mean_size": 153.0, "mean_absolute_difference_in_changes_between_members_as_percent_of_their_mean_size": 12.4}, "PBEsol against r²SCAN+rVV10": {"on_each_member's_sign": {"agree": 1, "disagree": 0, "too_close_to_tell": 1}, "on_each_pair's_order": {"agree": 1, "disagree": 0}, "mean_difference": 2.35, "mean_absolute_difference_as_percent_of_the_mean_size": 9.9, "mean_absolute_difference_in_changes_between_members_as_percent_of_their_mean_size": 9.9}, "LDA against r²SCAN+rVV10": {"on_each_member's_sign": {"agree": 1, "disagree": 0, "too_close_to_tell": 1}, "on_each_pair's_order": {"agree": 1, "disagree": 0}, "mean_difference": -3.0, "mean_absolute_difference_as_percent_of_the_mean_size": 32.9, "mean_absolute_difference_in_changes_between_members_as_percent_of_their_mean_size": 32.9}, "one-shot HSE06 against r²SCAN+rVV10": {"on_each_member's_sign": {"agree": 1, "disagree": 0, "too_close_to_tell": 1}, "on_each_pair's_order": {"agree": 1, "disagree": 0}, "mean_difference": -30.8, "mean_absolute_difference_as_percent_of_the_mean_size": 130.0, "mean_absolute_difference_in_changes_between_members_as_percent_of_their_mean_size": 29.1}}}, {"quantity": "the energy of the change from the bare film, against free HF at 0 K, in eV for each (HF taken up)", "methods_and_checks": ["Single points, in VASP unless another code is named, on r²SCAN+rVV10 structures that the learned potential PET-MAD searched, at 0 K with static nuclei. One-shot HSE06 is HSE06's energy and levels on r²SCAN+rVV10's orbitals, without self-consistency. It hasn't been checked against measurements. A search with twice the effort, from another seed, found a lower form, by over 0.02 J/m², in 3 of 34 films with an ending or moved ions that keep their phase. The largest gain was 0.09 J/m², or 8% of their mean surface energy. The records give the forms so found, but a film with no such start may have missed as much."], "members": [{"member": "n = 2", "note": "The bare film that its change counts from lies on another cut of the crystal, so that change includes rearranging the film from one cut to the other.", "r²SCAN+rVV10": -1.471, "r²SCAN": -1.367, "PBEsol": -1.305, "LDA": -1.661, "one-shot HSE06": -1.179}, {"member": "n = 3", "note": "The bare film that its change counts from lies on another cut of the crystal, so that change includes rearranging the film from one cut to the other. Some of its molecules are on no cation, and its levels depend on how those are turned, so they aren't compared.", "r²SCAN+rVV10": -1.17, "r²SCAN": -1.077, "PBEsol": -1.041, "LDA": -1.36, "one-shot HSE06": -0.92}], "agreement": {"margin": 0.03, "all methods": {"on_each_member's_sign": {"agree": 2, "disagree": 0}, "on_each_pair's_order": {"agree": 1, "disagree": 0}}, "r²SCAN against r²SCAN+rVV10": {"on_each_member's_sign": {"agree": 2, "disagree": 0}, "on_each_pair's_order": {"agree": 1, "disagree": 0}, "mean_difference": 0.0985, "mean_absolute_difference_as_percent_of_the_mean_size": 7.5, "mean_absolute_difference_in_changes_between_members_as_percent_of_their_mean_size": 3.7}, "PBEsol against r²SCAN+rVV10": {"on_each_member's_sign": {"agree": 2, "disagree": 0}, "on_each_pair's_order": {"agree": 1, "disagree": 0}, "mean_difference": 0.148, "mean_absolute_difference_as_percent_of_the_mean_size": 11.2, "mean_absolute_difference_in_changes_between_members_as_percent_of_their_mean_size": 12.3}, "LDA against r²SCAN+rVV10": {"on_each_member's_sign": {"agree": 2, "disagree": 0}, "on_each_pair's_order": {"agree": 1, "disagree": 0}, "mean_difference": -0.19, "mean_absolute_difference_as_percent_of_the_mean_size": 14.4, "mean_absolute_difference_in_changes_between_members_as_percent_of_their_mean_size": 0.0}, "one-shot HSE06 against r²SCAN+rVV10": {"on_each_member's_sign": {"agree": 2, "disagree": 0}, "on_each_pair's_order": {"agree": 1, "disagree": 0}, "mean_difference": 0.271, "mean_absolute_difference_as_percent_of_the_mean_size": 20.5, "mean_absolute_difference_in_changes_between_members_as_percent_of_their_mean_size": 14.0}}}, {"quantity": "the mean surface stress, in N/m", "methods_and_checks": ["Single points, in VASP unless another code is named, on r²SCAN+rVV10 structures that the learned potential PET-MAD searched, at 0 K with static nuclei. One-shot HSE06 is HSE06's energy and levels on r²SCAN+rVV10's orbitals, without self-consistency. It hasn't been checked against measurements. A search with twice the effort, from another seed, found a lower form, by over 0.02 J/m², in 3 of 34 films with an ending or moved ions that keep their phase. The largest gain was 0.09 J/m², or 8% of their mean surface energy. The records give the forms so found, but a film with no such start may have missed as much."], "members": [{"member": "n = 2", "note": "The bare film that its change counts from lies on another cut of the crystal, so that change includes rearranging the film from one cut to the other.", "r²SCAN+rVV10": -0.02}, {"member": "n = 3", "note": "The bare film that its change counts from lies on another cut of the crystal, so that change includes rearranging the film from one cut to the other. Some of its molecules are on no cation, and its levels depend on how those are turned, so they aren't compared.", "r²SCAN+rVV10": -0.03}]}]}